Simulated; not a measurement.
{"formula": "BiMgAtO6", "space_group": "P312", "property": "orbital make-up of the electronic states", "method": {"name": "r²SCAN, with Löwdin's projections of the states", "program": "our DFT code", "known_error": "In our tests on 61 crystals, our DFT code and VASP agreed within 0.05 eV on a centre and 1 point on a share nine times in ten, but another choice of orbitals often changes a share by 10 to 60% of itself, and typically moves a centre by 0.1 eV, or by 0.3 for an early metal's d and 0.7 for a metal's p."}, "notes": ["Our DFT code projects the states on free atoms' orbitals, made orthogonal by Löwdin's method, and our own script averages over energy, so counts and shares are approximate.", "A shell's centre is the mean energy of the middle 80% of its filled states, over all its element's atoms, and its marks are the means around their 10% and 90% points. Its count includes its share of the bonds, so a formally empty shell has one too.", "What a shell has below the lowest energy that is counted, as in the 2s bands of N, O and F, is left out, so its count can be short.", "Energies are from the valence-band top, and states are counted down to −12 eV, or −17 for Bi 6s. A shell may have gaps between its marks, so its centre is a mean and needn't be a level. Weight in a distant band can pull a mark far out, and the centre too.", "The shares of the highest filled and the lowest empty state are means over any states that are degenerate with them. Those within 0.3 eV can differ, since a flatter band nearby can outweigh that state.", "The rest of the states lies in shells that aren't named, such as most elements' outer s, or in no orbital, as between the atoms. Most metals' empty p shells aren't projected on, so their neighbours' counts and shares take in part of that weight.", "These states are calculated without spin–orbit coupling, which would split At 6p and Bi 6p.", "The remaining notes are on the crystal's structure and ground state.", "Nearly all the compounds of At from which the hull is built are copies of like elements' compounds, so a missing competing phase is likelier than usual.", "Spin–orbit coupling, left out unless a result names it, is strong in At. In our r²SCAN tests it raised four astatides' formation energies by 0.2 eV per At atom, lowered KAtF₄'s by as much, and narrowed the astatides' gaps by up to 0.9 eV.", "With spin–orbit coupling a gap in r²SCAN is usually too narrow, so it needn't be nearer the real one than the gap without."], "structure": {"cell": {"a": 5.347, "c": 4.964}, "sites": [["Bi", "1a", 0, 0, 0], ["Mg", "1d", "1/3", "2/3", 0.5], ["At", "1f", "2/3", "1/3", 0.5], ["O", "6l", 0.3668, 0.011, 0.7234]], "relaxed_in": "r²SCAN", "starting_structure": "a guess, made by putting other elements into another crystal's structure, with its cell estimated from like compounds, by learned potentials and a fit to DFT's volumes"}, "values": {"filled_shells": {"Bi 6s": {"electrons_per_atom": 1.8, "centre_eV": -8.27, "lower_mark_eV": -10.3, "upper_mark_eV": -0.8}, "Bi 6p": {"electrons_per_atom": 1.1, "centre_eV": -4.19, "lower_mark_eV": -6.4, "upper_mark_eV": -2.6}, "At 6p": {"electrons_per_atom": 1.5, "centre_eV": -6.09, "lower_mark_eV": -6.8, "upper_mark_eV": -4.6}, "O 2p": {"electrons_per_atom": 5.0, "centre_eV": -2.75, "lower_mark_eV": -5.7, "upper_mark_eV": -1.2}}, "shares_within_0.3_eV_of_the_valence_band_top_percent": {"O 2p": 77, "Bi 6s": 18, "Bi 6p": 1, "At 6p": 1, "the rest": 4}, "shares_within_0.3_eV_of_the_conduction_band_bottom_percent": {"O 2p": 68, "Bi 6p": 9, "Bi 6s": 1, "the rest": 22}, "shares_of_the_highest_filled_state_percent": {"O 2p": 77, "Bi 6s": 21, "the rest": 2}, "shares_of_the_lowest_empty_state_percent": {"O 2p": 67, "Bi 6p": 11, "the rest": 23}}, "ground_state": {"method": "r²SCAN", "program": "our DFT code", "energy_above_hull_meV_per_atom": 99, "magnetic_order": "none"}, "notes_on_the_results": {"notes": ["The remaining notes are on the crystal's structure and ground state.", "At its size, the gap in r²SCAN is typically 20 to 40% too narrow, by our tests, and can be under half the real one."]}, "run_times": {"this_property": ["Our DFT code, r²SCAN single point with density of states (9 atoms, 294 k-points, 1,584-point k-mesh for the density of states): 17 s on 16 vCPUs (Intel Xeon)."]}}